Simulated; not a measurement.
{"film": "amorphous In–Ga oxide (In:Ga = 1:5)", "defect": "a doubly ionised oxygen vacancy", "series": "Oxygen vacancies in whole cells of amorphous In–Ga–Zn oxides, from film to film", "method": "Plane-wave PAW DFT in our DFT code, at the one k-point (¼, ¼, ¼) and at the film's own fixed lattice. r²SCAN found the structures, with the middle of a smooth cutoff at 330 eV in the searches and then at 540 eV. HSE06, DD-PBE0 and HISS are single points at those structures, at 510 eV. DD-PBE0 has 1/ε∞ = 0.298 of exact exchange, by the film's calculated ε∞, and HISS is a double range-separated hybrid. An even number of electrons was relaxed without spin, and then tested for a lower magnetic state in r²SCAN, but not in the hybrids. \"HSE06, relaxed\" has each structure converged again in HSE06. The search alone was at the k-point (½, ½, ½). A site is named by the metals about its O in the perfect film. A vacancy's site is the O's place that is left over when all O are matched to those by the least movement. The vacancy was relaxed at every O, and again with each near O halfway into it. Further starts came from a learned potential, which relaxed nine hard shakes at every O, and annealed the 16 lowest sites for 16 ps at up to 900 K. The neutral vacancy was relaxed at every O and about the lowest ionised forms, with metals drawn together, but had no anneal of its own, which may raise the level. A neutral form counts only if it keeps its electrons, though one that gives them to the conduction band may lie lower. A minimum or a hop wasn't kept if its atoms that move over 0.5 Å (16 or more, for a neutral form) form a chain across the cell, and so join their own images. A glass can relax for good when it's disturbed. So at low or limiting minima the defect was undone and the film relaxed, and any gain of over 0.05 eV was added back there, and at each minimum that is nearer to that film than to the first. That test can miss a gain, so a low site may still owe some of its depth to one. It can also find a gain that a form hadn't taken, which puts that form too high. A vacancy's O was put back in its own place and in other holes, 24 of them for the lowest sites. Hops between those minima were then tried in rounds, the likeliest to carry the flow first, by nudged elastic bands, and each saddle was converged and relaxed down both sides. It gets the lesser of their gains, and lies no lower than either. A converged elastic band also joins its own ends, at its top, and a low one that failed to was run longer, with twice the images. A band can step over a narrow saddle or a gain, or pass through a minimum or a hop that spans the cell, and so may join its ends too low. A minimum's chain across the cell was counted from the first film. But once the search had ended, up to two refused minima of charge +2 were tested further, if they lay over 0.05 eV under the lowest and had no chain as counted from a film that had relaxed for good. Each was kept if it stayed that low after more tests for a gain, and also after allowing for its change against plain vacancies in a cell four times as large. A gain that those tests found was also added back at any kept minimum that is nearer to its film than to every earlier one. The long-range barrier is the top of the lowest way that was found from a site to its own periodic image, over the cell's lowest site, without the zero-point energy. The diffusivity D is that of one defect in equilibrium on the whole periodic network, as the mean of three axes. The search aims at the lowest way in any direction, so D is often that of one channel, which repeats from cell to cell. Rates are from harmonic transition-state theory with quantum modes and no thermal expansion, times Skodje and Truhlar's tunnelling factor for a parabolic barrier. A prefactor is one saddle's rate divided by exp(−barrier/kT), so it includes the zero-point energy, which the barrier leaves out. Every method's rate has r²SCAN's prefactor, in which any other mode within 15 cm⁻¹ of zero counts as 15. The modes are the whole cell's, at the search's settings. A site's share of the time includes its vibrations' free energy, and a rate from the lowest site counts only for that site's share. Only the sites and saddles that matter most were converged at 540 eV, and have their own hybrids and modes. The rest keep the search's energies, moved as those moved on average, though a hybrid can reorder them by a few tenths of an eV. A linear fit of ours, of the hybrids' energies to interatomic distances, then picked any further minima of charge +2 that a hybrid might put under the lowest, and up to three of those were converged too. One was passed over if it lay in another relaxed film, or if its own or a neighbour's undoing showed a gain in r²SCAN, or by that fit one of over half its depth in a hybrid. No value is the fit's. It also picked saddles to converge, where their assumed heights made a hybrid's way across seem too low or too high. A step's free energy is never taken as lower than that of either end. Where unconverged minima more than halved D in that way, the weightiest were converged too. A missed hop would make D too low, and a missed deeper site too high. A real film also has rarer and deeper sites than one cell, and other defects that trap, so fewer defects should move more slowly there. A formation energy has the Fermi level at the same method's conduction edge, with the atoms at rest, counts O from ½O₂ and H from ½H₂, and has Kumagai and Oba's correction for a charge's images, as the mean over the cell's converged structures at that charge. The level is the Fermi level at which the lowest forms that were found at the two charges tie, wherever they lie in the cell. It's counted from that edge, so one in the gap is negative. D is the vacancy's, as the net flow of O that it carries, and not a tracer's. D at the edge is for the Fermi level at the conduction edge, if the ionised vacancy freely becomes the cell's lowest neutral one, which is assumed not to move. That one's hops would raise it, and a lower neutral form would lower it. It leaves out the charge +1, and the change in vibrations between those two. In, Ga and Zn count as bonded to O within 2.65, 2.35 and 2.5 Å, and to H within 2.45, 2.2 and 2.25. A bond to O is broken or made if it passes that by 0.15 Å on both sides.", "film's_making": "The film is modelled by 8 cubic, periodic and stoichiometric cells of 180 atoms, with no surface and no hydrogen of their own. A learned potential cooled each from a melt, at 10 K/ps from 1,900 to 700 K, at no pressure. r²SCAN relaxed the cells to zero pressure, though a cube keeps a shear stress of about 1 GPa, and aged them: it put a vacancy (neutral, and +2) or a proton at each O, or a hydride beside each metal atom, relaxed, undid that and relaxed again, and kept any form that was over 0.04 eV lower with no O–O or metal–metal bond. A wider search can still find lower ones. A sputtered or ALD film isn't made so, and its structure may differ.", "known_errors": "An ionised vacancy's change fills much of so small a cell, so one cell's figures are rough. In six cells of different compositions, r²SCAN's search went on with more starts at every O, about 65% more hops and a longer anneal at 1,000 K. That found a lower way across in three, by 0.10 to 0.32 eV, and moved the barrier by 0.13 eV (root mean square; 9%) and D at 300 °C by 0.9 of a decade. In 12 cells the lowest site and the two weightiest saddles were converged again in a cell eight times as large, in r²SCAN at the lower cutoff and with no new search. The heights of 19 saddles moved by 0.27 eV (root mean square; 19% of the mean barrier), and by up to 0.8, while 5 didn't converge. None of those cells was of lowered density. A minimum that is nearer to several relaxed films than to the first takes the greatest of their gains, which may be too much. At the search's own sites every method takes r²SCAN's gain, which the lowest has in about a third of the cells. Some of a site's depth in a hybrid may be a gain of the film's that r²SCAN lacks. The remaining tests were of single hops in such films. At the full cutoff and with opposite finite differences, 12 hops' r²SCAN prefactors moved by 0.08 of a decade (root mean square; 20%), but the harmonic approximation itself wasn't tested. At the same structures, 31 r²SCAN barriers differed in VASP by 0.05 eV (root mean square; 6%). Against the RPA at the same structures, 36 barriers of defects with H were on average 12% lower in r²SCAN, and 7 to 8% in HSE06 and DD-PBE0, while HISS's scattered by 12%. For 24 of bare vacancies, the root mean square difference was 5% in HSE06 and DD-PBE0, 10% in r²SCAN and 14% in HISS.", "lab_check": "We found no measured barrier or rate that is known to be this defect's, so these values are unchecked. Models of films' anneals and transistors' drift that were built on like calculations have missed their tests against measurements.", "cell": {"name": "cell 4", "atoms": "In12 Ga60 O108", "side_Å": 13.06, "film's_density_g/cm³": 5.5, "defects_per_cm³": "4e+20"}, "search": "812 relaxations and 630 tried hops gave 638 minima and 319 saddles that were kept. Of those, 7 sites and 10 tops were converged at 540 eV and kept, which in r²SCAN at 300 °C have 92% of the defect's time and 77% of the resistance. The main ones are given.", "lowest_sites": [{"site": "O 86 (InGa2)", "film's_change": {"furthest_move": "Ga by 1.58 Å", "move_over_0.5_Å": "2 Ga, 1 In and 5 O", "bonds_broken": "1 In–O and 3 Ga–O", "bonds_made": "1 In–O and 2 Ga–O"}, "over_the_lowest_eV": {"r²SCAN": 0.0, "HSE06": 0.0, "DD-PBE0": 0.0, "HISS": 0.0, "HSE06, relaxed": 0.0}, "share_of_the_defect's_time_in_r²SCAN": {"100 °C": "50%", "400 °C": "26%"}, "notes": ["Here or in a minimum beside it the film itself has relaxed for good, for which 0.27 eV, from the search, was added to every method's energy."]}, {"site": "O 97 (InGa3)", "film's_change": {"furthest_move": "In by 1.27 Å", "move_over_0.5_Å": "1 In, 2 Ga and 4 O", "bonds_broken": "1 In–O and 2 Ga–O", "bonds_made": "1 In–O and 3 Ga–O"}, "over_the_lowest_eV": {"r²SCAN": 0.05, "HSE06": 0.06, "DD-PBE0": 0.11, "HISS": 0.18, "HSE06, relaxed": 0.06}, "share_of_the_defect's_time_in_r²SCAN": {"100 °C": "19%", "400 °C": "14%"}, "notes": ["Here or in a minimum beside it the film itself has relaxed for good, for which 0.23 eV, from the search, was added to every method's energy."]}], "lowest_way_across_in_r²SCAN": {"steps": 10, "sites": "O 153 (InGa2), O 116 (Ga3), O 99 (Ga3), O 77 (Ga3), O 97 (InGa3), O 174 (InGa3), O 153 (InGa2)"}, "limiting_steps": [{"step": "O moves into the vacancy", "top": "a saddle", "sites": ["InGa3", "InGa2"], "film's_change": {"furthest_move": "O by 1.67 Å", "move_over_0.5_Å": "2 O", "bonds_broken": "2 In–O and 1 Ga–O", "bonds_made": "3 Ga–O"}, "moving_O's_metals": "Ga at 1.84 Å (4 O), Ga at 2.02 Å (5 O)", "atoms_within_3.5_Å_of_the_moving_O_xyz": "O 0.00 0.00 0.00; Ga -1.12 -1.42 0.37; Ga -0.07 0.85 1.83; Ga -0.56 0.63 -2.31; O -0.98 -0.82 2.14; O -0.74 -1.30 -2.25; O -1.30 2.07 -1.41; O 1.29 0.43 -2.52; O 1.86 0.89 2.02; Ga 1.13 -1.61 -2.13; O -0.53 2.61 1.36; In 2.84 -0.56 0.80; In 0.23 3.19 -0.53; O 2.72 -1.26 -1.26; O -0.67 -3.21 0.41; Ga -2.83 1.82 -0.25; O -2.80 -2.08 0.00", "imaginary_wavenumber_cm⁻¹": 76, "over_the_lowest_site_eV": {"r²SCAN": 1.15, "HSE06": 1.2, "DD-PBE0": 1.27, "HISS": 1.39, "HSE06, relaxed": 1.2}, "prefactor_from_r²SCAN's_lowest_site_THz": {"100 °C": 25.0, "200 °C": 22.0, "300 °C": 20.0, "400 °C": 19.0}, "share_of_the_network's_resistance_in_r²SCAN": {"100 °C": "43%", "400 °C": "17%"}, "sets_the_barrier_in": ["r²SCAN"], "notes": ["Here or in a minimum beside it the film itself has relaxed for good, for which 0.19 eV, from the search, was added to every method's energy."]}, {"step": "O moves into the vacancy", "top": "a saddle", "sites": ["InGa3", "InGa2"], "O_moves_Å": 2.05, "film's_change": {"furthest_move": "O by 2.05 Å", "move_over_0.5_Å": "4 O and 2 Ga", "bonds_broken": "1 In–O and 3 Ga–O", "bonds_made": "6 Ga–O"}, "moving_O's_metals": "Ga at 1.82 Å (4 O), Ga at 2.06 Å (5 O)", "atoms_within_3.5_Å_of_the_moving_O_xyz": "O 0.00 0.00 0.00; Ga -1.14 -1.36 0.41; Ga -0.08 0.85 1.87; Ga -0.59 0.80 -2.24; O -0.99 -0.77 2.21; O -0.80 -1.16 -2.21; Ga 1.08 -1.43 -2.00; O -0.94 2.33 1.14; O 1.26 0.53 -2.43; O 1.83 0.95 2.08; In 2.94 -0.49 0.94; O 2.71 -1.13 -1.13; O -1.22 2.43 -1.60; O -0.71 -3.15 0.55; Ga -2.60 2.01 0.16; In 0.21 3.33 -0.34; O -2.83 -1.97 0.07", "over_the_lowest_site_eV": {"r²SCAN": 1.23, "HSE06": 1.33, "DD-PBE0": 1.45, "HSE06, relaxed": 1.34}, "share_of_the_network's_resistance_in_r²SCAN": {"100 °C": "21%", "400 °C": "20%"}}, {"step": "O moves into the vacancy", "top": "a saddle", "sites": ["InGa3", "InGa2"], "O_moves_Å": 1.72, "film's_change": {"furthest_move": "O by 1.72 Å", "move_over_0.5_Å": "2 O", "bonds_broken": "2 In–O and 1 Ga–O", "bonds_made": "3 Ga–O"}, "moving_O's_metals": "Ga at 1.84 Å (4 O), Ga at 2.03 Å (5 O)", "atoms_within_3.5_Å_of_the_moving_O_xyz": "O 0.00 0.00 0.00; Ga -1.13 -1.41 0.35; Ga -0.10 0.85 1.84; Ga -0.58 0.63 -2.31; O -1.01 -0.81 2.13; O -0.77 -1.30 -2.26; O -1.31 2.06 -1.40; O 1.27 0.42 -2.53; O 1.83 0.89 2.02; Ga 1.11 -1.62 -2.15; In 2.81 -0.58 0.80; O -0.53 2.62 1.37; O 2.69 -1.27 -1.26; In 0.20 3.21 -0.52; O -0.68 -3.21 0.40; Ga -2.85 1.82 -0.26; O -2.81 -2.06 -0.03", "imaginary_wavenumber_cm⁻¹": 82, "over_the_lowest_site_eV": {"r²SCAN": 1.18, "HSE06": 1.22, "DD-PBE0": 1.3, "HSE06, relaxed": 1.23}, "prefactor_from_r²SCAN's_lowest_site_THz": {"100 °C": 27.0, "200 °C": 23.0, "300 °C": 21.0, "400 °C": 20.0}, "share_of_the_network's_resistance_in_r²SCAN": {"100 °C": "20%", "400 °C": "11%"}, "notes": ["Here or in a minimum beside it the film itself has relaxed for good, for which 0.17 eV, from the search, was added to every method's energy."]}, {"step": "the film rearranges about the defect", "top": "a saddle", "sites": ["Ga3", "Ga3"], "O_moves_Å": 1.33, "film's_change": {"furthest_move": "O by 1.49 Å", "move_over_0.5_Å": "2 O", "bonds_broken": "4 Ga–O", "bonds_made": "4 Ga–O"}, "moving_O's_metals": "Ga at 1.90 Å (5 O), Ga at 1.94 Å (5 O)", "atoms_within_3.5_Å_of_the_moving_O_xyz": "O 0.00 0.00 0.00; Ga 0.18 1.74 0.74; Ga -1.29 -1.34 0.57; Ga -0.54 0.88 -2.13; Ga 1.09 -0.72 2.20; O -0.27 2.38 -1.03; O -0.72 -1.04 2.45; O 1.43 1.08 2.13; O -2.76 -0.34 -0.19; O -0.36 -2.77 -0.28; O -1.33 -0.79 -2.52; O -1.45 1.91 1.76; O 2.15 -2.02 1.38", "imaginary_wavenumber_cm⁻¹": 140, "over_the_lowest_site_eV": {"r²SCAN": 1.18, "HSE06": 1.25, "DD-PBE0": 1.33, "HSE06, relaxed": 1.24}, "prefactor_from_r²SCAN's_lowest_site_THz": {"100 °C": 610.0, "200 °C": 480.0, "300 °C": 420.0, "400 °C": 390.0}, "share_of_the_network's_resistance_in_r²SCAN": {"100 °C": "1%", "400 °C": "4%"}, "sets_the_barrier_in": ["HSE06", "DD-PBE0", "HISS", "HSE06, relaxed"]}], "long-range_barrier_eV": {"r²SCAN": 1.15, "HSE06": 1.25, "DD-PBE0": 1.33, "HISS": 1.51, "HSE06, relaxed": 1.24}, "its_range_across_methods": {"eV": 0.36, "percent_of_their_mean": 28}, "that_barrier_plus_the_lowest_site's_formation_energy_eV": {"r²SCAN": 3.94, "HSE06": 4.24, "DD-PBE0": 5.32, "HISS": 5.37, "HSE06, relaxed": 4.29}, "plainly_relaxed_vacancies_over_the_lowest_site_in_r²SCAN_eV": {"least": 0.0, "median": 1.67}, "level_(+2/0)_between_the_lowest_forms,_from_the_conduction_edge_eV": {"r²SCAN": 0.05, "HSE06": -0.18, "DD-PBE0": -0.64, "HISS": -0.46, "HSE06, relaxed": -0.21}, "diffusivity": {"100 °C": {"log10_of_D_in_cm²/s": {"r²SCAN": -16.3, "HSE06": -17.0, "DD-PBE0": -18.1, "HISS": -20.0, "HSE06, relaxed": -17.3}, "range_in_decades": 3.7, "log10_of_D_at_the_edge": {"r²SCAN": -16.3, "HSE06": -21.7, "DD-PBE0": -35.4, "HISS": -32.4, "HSE06, relaxed": -22.9}}, "200 °C": {"log10_of_D_in_cm²/s": {"r²SCAN": -13.1, "HSE06": -13.6, "DD-PBE0": -14.4, "HISS": -15.9, "HSE06, relaxed": -13.9}, "range_in_decades": 2.9, "log10_of_D_at_the_edge": {"r²SCAN": -13.1, "HSE06": -17.2, "DD-PBE0": -28.0, "HISS": -25.7, "HSE06, relaxed": -18.1}}, "300 °C": {"log10_of_D_in_cm²/s": {"r²SCAN": -10.9, "HSE06": -11.4, "DD-PBE0": -12.1, "HISS": -13.2, "HSE06, relaxed": -11.6}, "range_in_decades": 2.3}, "400 °C": {"log10_of_D_in_cm²/s": {"r²SCAN": -9.4, "HSE06": -9.8, "DD-PBE0": -10.3, "HISS": -11.4, "HSE06, relaxed": -10.0}, "range_in_decades": 1.9, "log10_of_D_at_the_edge": {"r²SCAN": -9.5, "HSE06": -12.1, "DD-PBE0": -19.7, "HISS": -18.1, "HSE06, relaxed": -12.7}}}, "Arrhenius_fit_of_D": {"activation_energy_eV": {"r²SCAN": 1.14, "HSE06": 1.19, "DD-PBE0": 1.28, "HISS": 1.44, "HSE06, relaxed": 1.22}, "log10_of_D0_in_cm²/s": {"r²SCAN": -0.9, "HSE06": -0.9, "DD-PBE0": -0.8, "HISS": -0.6, "HSE06, relaxed": -0.8}}, "notes": ["The defect was undone at 46 minima of charge +2, and gains of up to 0.39 eV were added back at 101 of all 638. Without that, r²SCAN's barrier in the search would be 1.39 eV and not 1.15.", "At 1 of these sites and saddles the modes failed, or didn't suit a minimum or a saddle, so the others' stand in."], "run_times": ["rough r²SCAN relaxations of a search, in our DFT code, 188 runs (180 atoms): 8 to 42 s each on one H200.", "rough r²SCAN searches for saddles, from guesses or nudged elastic bands, with their descents, in our DFT code, 210 runs (179 atoms): 24 to 137 s each on one H200.", "rough r²SCAN relaxations of a search, in our DFT code (180 atoms): 21 s on one H100.", "r²SCAN relaxation and single point, in our DFT code, 8 runs (179 atoms): 11 to 12 s each on one H200.", "single points in HSE06, DD-PBE0, HISS, with the search for lower states, in our DFT code, 16 runs (179 atoms): 36 to 72 s each on one H200.", "HSE06 relaxation and single point, in our DFT code, 8 runs (179 atoms): 19 to 25 s each on one H200.", "the whole cell's rough r²SCAN force constants, by finite differences, in our DFT code, 15 runs (179 atoms): 114 to 201 s each on one H200.", "r²SCAN saddle search and single point, in our DFT code, 8 runs (179 atoms): 12 to 22 s each on one H200.", "HSE06 saddle search and single point, in our DFT code, 8 runs (179 atoms): 24 to 41 s each on one H200.", "the molecule O₂ in each method, in our DFT code (2 atoms): 52 s on one H200.", "r²SCAN saddle search and single point, in our DFT code (179 atoms): 272 s on 8 vCPUs (Intel Xeon).", "single points in HSE06, DD-PBE0, HISS, with the search for lower states, in our DFT code (179 atoms): 66 s on one H100.", "HSE06 saddle search and single point, in our DFT code (179 atoms): 34 s on one H100.", "the whole cell's rough r²SCAN force constants, by finite differences, in our DFT code (179 atoms): 154 s on one H100."]}